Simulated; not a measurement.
{"series": "Single impacts of F on bare monoclinic HfO₂(-111), along the normal, aimed at point 1 of an evenly scattered sequence", "what_changes": "the impact's energy", "about": "These values are gathered from the members' own records, and the series may have further members that aren't given here. A pair of members is compared in the methods that have both. The methods disagree on it if two put it in opposite orders, each by more than any stated margin, and it's otherwise too close to tell if one is within that margin. Signs are counted likewise. A percentage is null where the mean size is within the margin. Agreement between methods doesn't show that they're right.", "quantities": [{"quantity": "the share of its energy that the projectile takes away, in %", "methods_and_checks": ["Each value is from one trajectory of a neutral atom into a slab at rest, by Born–Oppenheimer dynamics in VASP in the functional that is named. It hasn't been checked against measurements. The periodic cells are small, which can change what leaves and the damage. Such cells were tested against much larger ones with Ar, on a learned potential. Where either cell lost an atom off its top, both lost as many in about 70%. The counts of broken bonds differed by 28% of their mean. Bonds are judged by distance."], "members": [{"member": "5 eV", "note": "In r²SCAN: The F stays, and once relaxed lies 0.7 Å above the host's top, bonded to 1 Hf (1.93 Å). Nothing leaves within 252 fs. Once relaxed, the slab's remaining atoms are within 0.3 Å of their places, and no bond between them is broken or new. Its own record lists a doubt.", "r²SCAN": 0.0}, {"member": "25 eV", "note": "In r²SCAN: The F stays, and once relaxed lies 2.5 Å beneath the host's top, bonded to 3 Hf (2.13 to 2.37 Å). Nothing leaves within 310 fs. Once relaxed, atoms of the slab that have moved by over 1 Å: 2 O (the deepest began 2.5 Å beneath the host's top), of which 1 took a like atom's place. The furthest move is 2.33 Å. Bonds between its remaining atoms that are broken: 3 Hf–O. New ones: 2 Hf–O (2.14 to 2.22 Å).", "r²SCAN": 0.0}]}, {"quantity": "the projectile's greatest depth beneath the host's highest atom, in Å", "methods_and_checks": ["Each value is from one trajectory of a neutral atom into a slab at rest, by Born–Oppenheimer dynamics in VASP in the functional that is named. It hasn't been checked against measurements."], "members": [{"member": "5 eV", "note": "Its own record lists a doubt.", "r²SCAN": 0.39}, {"member": "25 eV", "r²SCAN": 2.93}]}, {"quantity": "the greatest kinetic energy of any of the slab's atoms, in eV", "methods_and_checks": ["Each value is from one trajectory of a neutral atom into a slab at rest, by Born–Oppenheimer dynamics in VASP in the functional that is named. It hasn't been checked against measurements."], "members": [{"member": "5 eV", "note": "Its own record lists a doubt.", "r²SCAN": 2.79}, {"member": "25 eV", "r²SCAN": 10.87}]}, {"quantity": "the potential energy at the step with the greatest force on the projectile, in eV", "methods_and_checks": ["Single points in VASP on structures from one r²SCAN trajectory for each member, counted from the slab at rest and the projectile far away. All the methods share those structures, and what an impact leaves is partly chance, so their agreement doesn't make a jump between members a trend. No such energy has been checked against a measurement."], "members": [{"member": "5 eV", "note": "Its own record lists a doubt.", "r²SCAN": 1.98, "r²SCAN+rVV10": 1.85, "PBEsol": 1.45, "RPBE": 2.66}, {"member": "25 eV", "r²SCAN": 9.46, "r²SCAN+rVV10": 9.33, "PBEsol": 8.55, "RPBE": 10.12}], "agreement": {"margin": 0.2, "all methods": {"on_each_member's_sign": {"agree": 2, "disagree": 0}, "on_each_pair's_order": {"agree": 1, "disagree": 0}}, "r²SCAN+rVV10 against r²SCAN": {"on_each_member's_sign": {"agree": 2, "disagree": 0}, "on_each_pair's_order": {"agree": 1, "disagree": 0}, "mean_difference": -0.13, "mean_absolute_difference_as_percent_of_the_mean_size": 2.3, "mean_absolute_difference_in_changes_between_members_as_percent_of_their_mean_size": 0.0}, "PBEsol against r²SCAN": {"on_each_member's_sign": {"agree": 2, "disagree": 0}, "on_each_pair's_order": {"agree": 1, "disagree": 0}, "mean_difference": -0.72, "mean_absolute_difference_as_percent_of_the_mean_size": 12.6, "mean_absolute_difference_in_changes_between_members_as_percent_of_their_mean_size": 5.1}, "RPBE against r²SCAN": {"on_each_member's_sign": {"agree": 2, "disagree": 0}, "on_each_pair's_order": {"agree": 1, "disagree": 0}, "mean_difference": 0.67, "mean_absolute_difference_as_percent_of_the_mean_size": 11.7, "mean_absolute_difference_in_changes_between_members_as_percent_of_their_mean_size": 0.3}}}, {"quantity": "the lasting energy of the relaxed slab and of all that left it, in eV", "methods_and_checks": ["Single points in VASP on structures from one r²SCAN trajectory for each member, counted from the slab at rest and the projectile far away. All the methods share those structures, and what an impact leaves is partly chance, so their agreement doesn't make a jump between members a trend. No such energy has been checked against a measurement. The periodic cells are small, which can change what leaves and the damage. Such cells were tested against much larger ones with Ar, on a learned potential. Where either cell lost an atom off its top, both lost as many in about 70%. The counts of broken bonds differed by 28% of their mean. Bonds are judged by distance."], "members": [{"member": "5 eV", "note": "Its own record lists a doubt.", "r²SCAN": -3.02, "r²SCAN+rVV10": -3.11, "PBEsol": -3.17, "RPBE": -2.66}, {"member": "25 eV", "r²SCAN": -1.43, "r²SCAN+rVV10": -1.53, "PBEsol": -1.65, "RPBE": -1.19}], "agreement": {"margin": 0.3, "all methods": {"on_each_member's_sign": {"agree": 2, "disagree": 0}, "on_each_pair's_order": {"agree": 1, "disagree": 0}}, "r²SCAN+rVV10 against r²SCAN": {"on_each_member's_sign": {"agree": 2, "disagree": 0}, "on_each_pair's_order": {"agree": 1, "disagree": 0}, "mean_difference": -0.095, "mean_absolute_difference_as_percent_of_the_mean_size": 4.3, "mean_absolute_difference_in_changes_between_members_as_percent_of_their_mean_size": 0.6}, "PBEsol against r²SCAN": {"on_each_member's_sign": {"agree": 2, "disagree": 0}, "on_each_pair's_order": {"agree": 1, "disagree": 0}, "mean_difference": -0.185, "mean_absolute_difference_as_percent_of_the_mean_size": 8.3, "mean_absolute_difference_in_changes_between_members_as_percent_of_their_mean_size": 4.4}, "RPBE against r²SCAN": {"on_each_member's_sign": {"agree": 2, "disagree": 0}, "on_each_pair's_order": {"agree": 1, "disagree": 0}, "mean_difference": 0.3, "mean_absolute_difference_as_percent_of_the_mean_size": 13.5, "mean_absolute_difference_in_changes_between_members_as_percent_of_their_mean_size": 7.5}}}]}